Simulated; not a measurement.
{"material": "P-6m2 InSe(0001) on C2/m Gd₃BiO₃(20-1)", "family": "junctions of semiconductors and insulators", "design": {"substrate": "Gd3BiO3", "film": "InSe P-6m2", "fit": 1}, "method": "One abrupt interface between two stoichiometric slabs in vacuum, at 0 K, with the film strained to the substrate. Indices are on the axes of each space group's standard setting. Each crystal was relaxed beforehand in r²SCAN+rVV10 in VASP. The learned potential PET-MAD ranked its faces and endings, and with D3 chose the arrangement, and but for magnetic metals and some other magnets set the film's thinning and inner displacements and each slab's far face, which DFT holds as they are. r²SCAN+rVV10 in our DFT code (PAW, 480 eV, dipole correction) relaxed up to 6 Å on each side of the interface, and the same atoms of each slab alone, for up to three pairs of endings. The values are those of the pair with the highest work of separation less the cost of its two cuts, which is the potential's less what the bare slabs gain in DFT. Band edges are those of the unstrained bulk crystals in HSE06, plus any spin–orbit shift from r²SCAN in VASP, lined up by the atoms' potentials in each slab's middle, and followed to the interface along any field there.", "check_against_measurements": {"summary": "The valence offsets were compared with published measurements on 103 pairs, whatever face was measured, and the conduction offsets on 40, many of them derived from measured gaps. They were 0.91 and 0.93 eV off (root mean square). Half of the valence offsets were within 0.38 eV, but 19 missed by over 1 eV, and the worst by 3.9 eV. Sorted afterwards, those with a face that is said to be made neutral by a partly filled plane, or with a warning of a field, did no better than predicting no change, and those with a gap of over 6 eV were about 1.2 eV off. The work and the dipole are unchecked. About a fifth of the library was added after this comparison: most of its magnets, ordered alloys and semimetals, every crystal of over 24 atoms, and those with Pr, Nd or a noble gas.", "properties": {"valence offset": {"bar": "missed, with a mean error in a change of 0.92 eV, against a bar of 0.35 and 1.76 for predicting no change", "least_change_taken_as_resolved": "0.95 eV"}, "conduction offset": {"bar": "missed, with a mean error in a change of 0.70 eV, against a bar of 0.35 and 1.42 for predicting no change", "least_change_taken_as_resolved": "0.95 eV"}}}, "known_limit": "Where our DFT code holds a lanthanide's 4f shell in the core, it uses pslibrary's PAW files with an added f projector. That projector was set by agreement with VASP, so a repeat in VASP isn't wholly independent.", "warnings": ["Spin–orbit coupling may close or invert Gd₃BiO₃'s gap, which these edges don't allow for, so they may be out by a few tenths of an eV.", "The 4f electrons of Gd are held in the core, as for a trivalent atom, by pslibrary's PAW files with an added f projector that was set by agreement with VASP.", "Nothing tests how far the two crystals would react in time, or whether this interface could be grown. Other faces, endings or oxygen contents can give very different values."], "caution": "Some of these results are doubtful; see the notes after them.", "substrate": {"formula": "Gd3BiO3", "space_group": "C2/m", "lattice_lengths_A": [13.196, 3.935, 11.794], "face": "(20-1)", "cells_in_the_ending": 1, "outer_planes_before_relaxing": "Bi, Gd at 0.6 Å, O at 0.9 Å, Gd at 1.6 Å", "on_the_relaxed_bare_face": "each element's outermost atom lies at a depth of 0.0 Å for Bi, 1.0 Å for Gd and 2.0 Å for O", "hse06_gap_eV": 0.62, "r2scan_rvv10_gap_without_spin_orbit_coupling_eV": 0.48, "spin_orbit_coupling_included": true, "bare_ionisation_energy_eV": 3.93, "bare_electron_affinity_eV": 3.31}, "film": {"formula": "InSe", "space_group": "P-6m2", "lattice_lengths_A": [4.026, 4.026, 16.891], "face": "(0001)", "cells_in_the_ending": 1, "outer_planes_before_relaxing": "Se, In at 1.3 Å", "on_the_relaxed_bare_face": "each element's outermost atom lies at a depth of 0.0 Å for Se and 1.3 Å for In", "note": "The lattice lengths are the unstrained crystal's, and the bare levels the strained film's.", "hse06_gap_eV": 1.1, "r2scan_rvv10_gap_without_spin_orbit_coupling_eV": 0.79, "spin_orbit_coupling_included": true, "bare_ionisation_energy_eV": 5.63, "bare_electron_affinity_eV": 4.53}, "fit": "3 cells of InSe(0001) on 1 of Gd₃BiO₃(20-1), with [1-210] along [010], in 40.9 Å² and 104 atoms; the film is strained by −0.6% and −2.3% in the plane and +1.1% along its normal", "values": {"valence_offset_eV": -1.1, "conduction_offset_eV": -0.62, "work_of_separation_J_per_m2": 0.98, "shortest_distance_across_A": 2.67, "interface_dipole_eV": 0.61, "alignment": "staggered (type II), with the lower conduction edge in InSe and the higher valence edge in Gd₃BiO₃"}, "standard_errors": {"valence_offset_eV": 0.2, "conduction_offset_eV": 0.2, "interface_dipole_eV": 0.2}, "definitions": {"valence_offset_eV": "The film's valence edge less the substrate's.", "conduction_offset_eV": "The film's conduction edge less the substrate's.", "work_of_separation_J_per_m2": "The energy to part the interface into two relaxed slabs, with the film still strained.", "shortest_distance_across_A": "The shortest distance between an atom of the substrate and one of the film.", "interface_dipole_eV": "How far joining raises the film's levels against the substrate's, from where a common vacuum level puts them.", "standard_errors": "Rough allowances for tied endings, a field in a slab, charge in r²SCAN's bands or a semimetal's gap on the k-mesh. They aren't statistical, and leave out the method's own error."}, "search": ["the learned potential PET-MAD, with D3's dispersion, relaxed 32 placings, and has a work of separation of 1.02 J/m² for this one", "Gd₃BiO₃ ends, before relaxing and in one cell of its face, in Bi, Gd at 0.6 Å, O at 0.9 Å, Gd at 1.6 Å", "InSe ends, before relaxing and in one cell of its face, in Se, In at 1.3 Å", "the potential has no spin, and was given Y in place of Gd"], "other_endings": [], "bonding": "shortest distance across 2.67 Å (Se–Bi, the film's atom first); contacts within 1.17 times their covalent radii and 0.7 Å of both atoms' shortest: Se–Bi 2.4 per nm² at 2.67 Å, Se–Gd 14.7 per nm² at 3.07–3.30 Å", "structure": {"cell_A": [[3.935, 0.0, 0.0], [-1.967, 10.399, 0.0], [0.0, 0.0, 71.68]], "symbols": "Bi Gd O Gd Gd O O O O Gd Gd O Gd Bi Bi Gd O Gd Gd O O O O Gd Gd O Gd Bi Bi Gd O Gd Gd O O O O Gd Gd O Gd Bi Bi Gd O Gd Gd O O O O Gd Gd O Gd Bi Se In In Se Se In In Se Se In In Se Se In In Se Se In In Se Se In In Se Se In In Se Se In In Se Se In In Se Se In In Se Se In In Se Se In In Se", "substrate_atoms": 56, "positions_from_the_learned_potential_A": [[-0.01, 5.58, 6.57], [0.0, 8.94, 7.65], [1.97, 8.7, 8.6], [1.97, 2.78, 8.42], [1.97, 6.37, 9.11], [1.97, 0.37, 8.87], [0.0, 2.41, 9.34], [1.97, 4.32, 9.91], [0.0, 6.46, 10.25], [0.0, 0.25, 10.05], [0.0, 4.11, 10.98], [1.97, 8.94, 11.68], [0.0, 7.79, 11.96], [1.97, 1.78, 12.52], [1.97, 5.6, 13.3], [1.97, 9.99, 13.86], [0.0, 8.88, 14.16], [0.0, 3.25, 14.89], [0.0, 7.0, 15.53], [-0.0, 0.78, 15.74], [1.97, 3.02, 15.99], [-0.0, 4.96, 16.39], [1.97, 7.2, 16.65], [1.97, 0.98, 16.86], [1.97, 4.73, 17.49], [-0.0, 9.5, 18.22], [1.97, 8.39, 18.53], [0.0, 2.38, 19.09], [-0.0, 6.2, 19.87], [1.97, 0.19, 20.43], [1.97, 9.48, 20.73], [1.97, 3.85, 21.46], [1.97, 7.61, 22.1], [1.97, 1.38, 22.31], [0.0, 3.63, 22.56], [1.97, 5.56, 22.96], [0.0, 7.81, 23.22], [0.0, 1.58, 23.43], [-0.0, 5.34, 24.06], [1.97, 10.11, 24.79], [0.0, 9.0, 25.1], [1.97, 2.99, 25.66], [1.97, 6.81, 26.44], [-0.0, 0.77, 26.93], [0.0, 10.08, 27.25], [0.0, 4.43, 28.09], [0.0, 8.39, 28.89], [0.0, 1.98, 28.78], [1.97, 4.15, 29.15], [0.0, 6.19, 29.43], [1.97, 8.26, 29.88], [1.97, 1.97, 29.85], [1.97, 5.99, 30.55], [0.01, 10.23, 30.52], [1.97, 9.59, 31.62], [0.01, 3.49, 31.91], [2.0, 2.75, 65.11], [2.0, 5.05, 63.81], [1.99, 5.04, 61.02], [1.99, 2.75, 59.72], [0.02, 3.91, 56.56], [1.99, 2.74, 55.27], [1.99, 2.74, 52.48], [0.02, 3.91, 51.18], [1.99, 2.75, 48.03], [1.99, 5.05, 46.73], [1.99, 5.04, 43.94], [1.99, 2.75, 42.64], [0.02, 3.91, 39.49], [1.99, 2.71, 38.26], [1.96, 2.39, 35.5], [-0.01, 3.96, 34.55], [0.03, 6.22, 65.11], [0.03, 8.52, 63.81], [0.02, 8.51, 61.02], [0.02, 6.21, 59.72], [1.99, 7.38, 56.56], [0.02, 6.21, 55.27], [0.02, 6.21, 52.48], [1.99, 7.38, 51.18], [0.02, 6.21, 48.03], [0.02, 8.51, 46.73], [0.02, 8.51, 43.94], [0.02, 6.21, 42.64], [1.99, 7.38, 39.49], [0.02, 6.24, 38.1], [-0.02, 6.84, 35.21], [0.0, 7.4, 32.45], [2.0, 9.69, 65.11], [0.03, 1.58, 63.81], [0.02, 1.58, 61.02], [1.99, 9.68, 59.72], [1.99, 0.44, 56.56], [1.99, 9.68, 55.27], [1.99, 9.67, 52.48], [1.99, 0.44, 51.18], [1.99, 9.68, 48.03], [0.02, 1.58, 46.73], [0.02, 1.58, 43.94], [1.99, 9.68, 42.64], [1.99, 0.44, 39.49], [1.99, 9.71, 38.17], [1.96, 9.1, 35.44], [1.96, 0.21, 33.99]], "relaxed_positions_A": [[-0.01, 5.58, 6.57], [0.0, 8.94, 7.65], [1.97, 8.7, 8.6], [1.97, 2.78, 8.42], [1.97, 6.37, 9.11], [1.97, 0.37, 8.87], [0.0, 2.41, 9.34], [1.97, 4.32, 9.91], [0.0, 6.46, 10.25], [0.0, 0.25, 10.05], [0.0, 4.11, 10.98], [1.97, 8.94, 11.68], [0.0, 7.79, 11.96], [1.97, 1.78, 12.52], [1.97, 5.6, 13.3], [1.97, 9.99, 13.86], [0.0, 8.88, 14.16], [0.0, 3.25, 14.89], [0.0, 7.0, 15.53], [0.0, 0.78, 15.74], [1.97, 3.02, 15.99], [0.0, 4.96, 16.39], [1.97, 7.2, 16.65], [1.97, 0.98, 16.86], [1.97, 4.73, 17.49], [0.0, 9.5, 18.22], [1.97, 8.39, 18.53], [0.0, 2.38, 19.09], [0.0, 6.2, 19.87], [1.97, 0.19, 20.43], [1.97, 9.48, 20.73], [1.97, 3.85, 21.46], [1.97, 7.61, 22.1], [1.97, 1.38, 22.31], [0.0, 3.63, 22.56], [1.97, 5.56, 22.96], [0.0, 7.81, 23.22], [0.0, 1.58, 23.43], [0.0, 5.34, 24.06], [1.97, 10.11, 24.79], [0.0, 9.0, 25.1], [1.97, 2.99, 25.66], [1.97, 6.81, 26.44], [0.0, 0.79, 26.92], [0.0, 10.12, 27.31], [0.0, 4.45, 28.05], [0.0, 8.38, 28.88], [0.0, 2.01, 28.79], [1.97, 4.15, 29.17], [0.0, 6.17, 29.47], [1.97, 8.23, 29.93], [1.97, 1.96, 29.84], [1.97, 5.96, 30.59], [0.0, 10.19, 30.57], [1.97, 9.57, 31.68], [0.0, 3.41, 31.94], [1.98, 2.68, 65.16], [1.98, 4.97, 63.87], [1.97, 4.96, 61.08], [1.97, 2.67, 59.78], [0.0, 3.83, 56.62], [1.97, 2.66, 55.32], [1.97, 2.66, 52.54], [0.01, 3.83, 51.24], [1.97, 2.67, 48.08], [1.97, 4.97, 46.78], [1.97, 4.96, 44.0], [1.97, 2.67, 42.7], [0.0, 3.83, 39.54], [1.97, 2.64, 38.33], [1.97, 2.45, 35.56], [0.0, 3.97, 34.54], [0.02, 6.14, 65.16], [0.02, 8.44, 63.87], [0.01, 8.43, 61.08], [0.01, 6.13, 59.78], [1.97, 7.3, 56.62], [0.01, 6.13, 55.32], [0.01, 6.13, 52.54], [1.97, 7.3, 51.24], [0.01, 6.14, 48.08], [0.01, 8.43, 46.78], [0.01, 8.43, 44.0], [0.01, 6.13, 42.7], [1.97, 7.3, 39.54], [0.01, 6.14, 38.13], [0.01, 6.96, 35.26], [0.0, 7.37, 32.51], [1.98, 9.61, 65.16], [0.02, 1.5, 63.87], [0.01, 1.5, 61.08], [1.97, 9.6, 59.78], [1.97, 0.37, 56.62], [1.97, 9.6, 55.32], [1.97, 9.59, 52.54], [1.97, 0.36, 51.24], [1.97, 9.6, 48.08], [0.01, 1.5, 46.78], [0.01, 1.5, 44.0], [1.97, 9.6, 42.7], [1.97, 0.37, 39.54], [1.97, 9.62, 38.26], [1.97, 9.18, 35.53], [1.97, 0.26, 34.09]], "largest_force_eV_per_A": 0.041}, "notes_on_the_results": {"warnings": ["Alone, the slab of Gd₃BiO₃ has states deep in its gap, as a face that isn't fully reconstructed does. Its bare levels, the dipole and the work may therefore be far from a real surface's, and so may the line-up where the crystals hardly bond.", "In r²SCAN's narrower gaps the two crystals' bands overlap, so charge that passes between them may make the offsets too small.", "The joined cell has rearranged, moving an atom of Se in InSe by 2.6 Å, and another search could end elsewhere.", "The crystals have begun to react or mix, and the values include that. These atoms have lost at least half of their shortest bonds to their own crystal, and are bonded to the other: 1 Se of InSe (from In to Gd)."]}, "run_times": ["structure search with the learned potential PET-MAD and D3 (104 atoms): 172 s on 16 vCPUs (Intel Xeon).", "r²SCAN+rVV10 potentials and edges of a bulk crystal in our DFT code (14 atoms): 13 s on 16 vCPUs (Intel Xeon).", "HSE06 band edges of a bulk crystal in our DFT code (14 atoms): 165 s on 16 vCPUs (Intel Xeon).", "r²SCAN+rVV10 potentials and edges of a bulk crystal in our DFT code (8 atoms): 7 s on 16 vCPUs (AMD EPYC).", "HSE06 band edges of a bulk crystal in our DFT code (8 atoms): 10 s on 16 vCPUs (AMD EPYC).", "r²SCAN+rVV10 relaxation of a slab in our DFT code, 2 runs (56 to 104 atoms): 976 to 3,978 s each on 16 vCPUs (Intel Xeon).", "r²SCAN+rVV10 single point of a slab in our DFT code, 2 runs (56 to 104 atoms): 175 to 1,123 s each on 16 vCPUs (Intel Xeon).", "r²SCAN+rVV10 relaxation of a slab in our DFT code (48 atoms): 62 s on 16 vCPUs (Intel Xeon).", "r²SCAN+rVV10 single point of a slab in our DFT code (48 atoms): 57 s on 16 vCPUs (Intel Xeon)."]}